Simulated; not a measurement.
{"formula": "RuAl4", "space_group": "Cm", "property": "plasma frequency and Fermi velocity", "method": {"name": "r²SCAN", "program": "The DFT code and BoltzTraP2 26.3.1", "known_error": "In our tests on 28 metals, its plasma frequencies missed the measured ones by 13% in the median and were mostly too high, most of all in the magnets Fe and FeSn, at 1.7 and 2.6 times the measured."}, "notes": ["BoltzTraP2 interpolated the bands from 1986 irreducible k-points. The sums over the Fermi surface are at 300 K, without spin–orbit coupling. The plasma frequency is Drude's, unscreened. All electrons are taken to have one mean free path λ, which isn't calculated. Correlations that make electrons heavier are left out."], "structure": {"cell": {"a": 5.109, "b": 17.679, "c": 5.03, "beta": 100.52}, "sites": [["Ru", "2a", 0, 0, 0], ["Ru", "4b", 0.1458, 0.3574, 0.6659], ["Al", "2a", 0.493, 0, 0.8556], ["Al", "2a", 0.8385, 0, 0.4851], ["Al", "4b", 0.1543, 0.1195, 0.7792], ["Al", "4b", 0.2798, 0.228, 0.3994], ["Al", "4b", 0.3095, 0.3727, 0.1887], ["Al", "4b", 0.3295, 0.0739, 0.3202], ["Al", "4b", 0.4559, 0.2481, 0.9237]], "relaxed_in": "r²SCAN", "starting_structure": "a guess, made by putting other elements into another crystal's structure, and relaxing or resizing it with learned potentials"}, "values": {"plasma_frequency_eV": 2.95, "rms_fermi_velocity_1e5_m_per_s": 3.96, "resistivity_times_mean_free_path_1e-16_ohm_m2": 24.2, "lowest_plasma_frequency_eV": 2.69, "highest_plasma_frequency_eV": 3.32, "resistivity_times_mean_free_path_along_best_axis_1e-16_ohm_m2": 18.5, "resistivity_times_mean_free_path_along_worst_axis_1e-16_ohm_m2": 30.8}, "ground_state": {"method": "r²SCAN", "program": "dft", "energy_above_hull_meV_per_atom": 47, "magnetic_order": "none"}, "notes_on_the_results": {"notes": ["The plasma frequency is 3.32 eV at 9° from [101], 2.81 along b and 2.69 at 8° from [10−1], with a root mean square of 2.95. On their own k-mesh, these sums have 0.32 states per eV and atom at the Fermi level.", "The resistivity times λ is 18.5 × 10⁻¹⁶ Ω m² at 10° from [101], 26.9 along b and 30.8 at 9° from [10−1], with a harmonic mean of 24.2."]}, "run_times": {"this_property": ["r²SCAN single point with band energies, 8 runs (15 atoms, 216 k-points): from 15 s (bands at 107 k-points) to 40 s (bands at 993 k-points) on 16 vCPUs (AMD EPYC), summing to 3.4 min.", "BoltzTraP2, band interpolation and Boltzmann transport, 4 runs (15 atoms, 6 bands): from 3 s (107 irreducible k-points) to 19 s (1,986 irreducible k-points) on 4 vCPUs (AMD EPYC), summing to 31 s.", "Together these used 56 vCPU-minutes."]}}